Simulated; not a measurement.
{"property": "ideal tensile strength", "host": "BeSe", "host_structure": "zinc-blende", "load": "tension along [1 1 1]", "series": ["Ideal strengths of zinc-blende BeSe", "The ideal strength of zinc-blende crystals in tension along [1 1 1]"], "definition": "The crystal is stretched along [1 1 1], which is z, with its atoms and the other five stresses relaxed. The x axis is along [1 -1 0]. The ideal strength is the first peak of the true stress against the engineering strain, along a path that keeps the cell's periodicity and the symmetry that the load leaves. It is an upper bound for a crystal with no defects, and real ones usually fail far below it.", "method": "r²SCAN, PBEsol and RPBE each relaxed the crystal and followed its own path, in VASP 6.6.1 (a patched build), in a cell of 2 atoms with 8,000 k-points and Gaussian smearing of 0.1 eV. All values are from plane waves to 600 eV and the PAW datasets Be and Se_GW. Stresses were corrected for the basis's Pulay stress. An optimiser of ours relaxed whatever the load's symmetry leaves free, until what was left should change the stress by about 1% or 0.02 GPa, though a point, even the peak, can be some 6% high where the crystal is about to give way. The highest point was then nudged, within that symmetry, and relaxed again more tightly. A fall of under 2% or 0.03 GPa isn't counted as a peak. The peak is the highest calculated point, so its strain can be off by half a step, and its stress can be about 2% low. HSE06 is a single point at r²SCAN's peak, on 216 k-points. Its stress is the slope of its energy along that path, with r²SCAN's change to the finer mesh added, so it only estimates its own peak. The runs had no spin. r²SCAN's path was tested near its highest stress, and further back if it was unstable there. The test took the phonons by finite displacements (Phonopy), at the 16 wavevectors of a supercell of 32 atoms with 64 k-points, and long waves in every direction from the elastic constants under that stress. It misses instabilities at other wavevectors, and any that has healed by that strain. Wavevectors are in the conventional cell's reciprocal vectors. Gaps are those on the k-mesh. There is no spin–orbit coupling, zero-point motion or temperature.", "known_errors": "On the cases calculated so far, the main method missed its check against published measurements, most of them taken from abstracts or at second hand: the limit in tension should be at least the strength of the best whiskers, nanowires and sheets, and was 2.4 times that at the median of 31 axes. But it was over 10% below in 5, mostly fcc metals along [1 1 0], whose measurements are themselves doubtful. Over all, the order was right in 84% of the pairs whose measurements differ by over 30%. In a sample of cases, a finer k-mesh with less smearing moved most peaks by under 1%, but several metals' by up to 7%. Where a curve pauses, the mesh can also decide whether that pause counts as the first peak, and so change the value severalfold. Single points in a second code, our DFT code, on the same structures gave most peak stresses within 2%, and all over 1 GPa within 6%. Where PBEsol's peak was estimated in the same way as HSE06's, as a test, it missed that functional's own by 1% at the median, but by over 10% in a few cases.", "peak_stress_GPa": {"r2SCAN": 12.7, "PBEsol": 14.0, "RPBE": 10.8, "HSE06": 13.2}, "agreement": "The methods span 3.2 GPa, or 25% of their mean size.", "strain_at_the_peak_percent": {"r2SCAN": 12.5, "PBEsol": 15.0, "RPBE": 12.5}, "how_the_path_ends": {"r2SCAN, PBEsol and RPBE": "The stress passes through a smooth peak."}, "earlier_instability": "In r²SCAN no tested phonon or long wave is clearly unstable at a strain of 12.5%, where the stress is 100% of its highest.", "peak_stress_over_modulus_under_this_load_r2SCAN": 0.078, "unstrained_crystal": {"space_group": "F-43m (216)", "conventional_cell_to_which_the_indices_refer": {"r2SCAN": {"a_ang": 5.167}, "PBEsol": {"a_ang": 5.135}, "RPBE": {"a_ang": 5.227}}, "modulus_under_this_load_from_the_elastic_constants_r2SCAN_GPa": 163, "the_same_from_a_parabola_through_the_path's_first_three_points_r2SCAN_GPa": 163, "structure_r2SCAN": {"cell_ang": [[-1.827, -1.055, 2.983], [1.827, -1.055, 2.983], [0.0, 2.11, 2.983]], "atoms_ang": ["Be 0.000 0.000 0.000", "Se 0.000 0.000 2.238"]}}, "path_r2SCAN": {"columns": ["strain_percent", "stress_GPa", "energy_meV_per_atom", "volume_change_percent", "strain_along_x_percent", "strain_along_y_percent", "the_Be–Se_bond_that_stretches_most_ang", "gap_eV"], "rows": ["0.0 | 0.0 | 0.0 | 0.0 | 0.0 | 0.0 | 2.238 | 3.13", "1.0 | 1.6 | 0.9 | 0.7 | -0.2 | -0.2 | 2.253 | 3.11", "2.5 | 3.87 | 5.3 | 1.7 | -0.4 | -0.4 | 2.279 | 3.08", "5.0 | 7.29 | 20.3 | 3.6 | -0.7 | -0.7 | 2.327 | 3.03", "7.5 | 10.1 | 43.5 | 5.4 | -1.0 | -1.0 | 2.384 | 2.98", "10.0 | 12.0 | 72.9 | 7.5 | -1.2 | -1.2 | 2.456 | 2.96", "12.5 | 12.7 | 105.6 | 9.6 | -1.3 | -1.3 | 2.551 | 3.02", "13.8 | 12.5 | 122.2 | 10.8 | -1.3 | -1.3 | 2.605 | 3.07", "15.0 | 12.1 | 138.3 | 12.0 | -1.3 | -1.3 | 2.663 | 3.04"]}, "tests_of_stability_r2SCAN": {"columns": ["strain_percent", "lowest_phonon", "stiffness_of_the_softest_long_wave_GPa"], "rows": ["12.5 | 3.09 THz at q = (0.5, 0.5, 0) | -0.7"]}, "path_PBEsol_strain_percent_and_stress_GPa": "0.0 0.0; 1.0 1.55; 2.5 3.76; 5.0 7.15; 7.5 10.0; 10.0 12.3; 12.5 13.7; 15.0 14.0; 16.2 13.6; 17.5 13.0", "path_RPBE_strain_percent_and_stress_GPa": "0.0 0.0; 1.0 1.44; 2.5 3.47; 5.0 6.48; 7.5 8.89; 10.0 10.5; 12.5 10.8; 13.8 10.6; 15.0 10.0", "at_the_highest_stress_r2SCAN": {"space_group": "R3m (160)", "stresses_xx_yy_zz_yz_xz_xy_GPa_tension_positive": [0.0, 0.0, 12.7, 0.0, 0.0, 0.0], "bonds_in_the_cell_with_their_lengths_unstrained_and_here_ang": ["1 Be–Se: 2.24 to 2.55", "3 Be–Se: 2.24 to 2.23"], "structure": {"cell_ang": [[-1.804, -1.041, 3.356], [1.804, -1.041, 3.356], [0.0, 2.083, 3.356]], "atoms_ang": ["Be 0.000 0.000 -0.017", "Se 0.000 0.000 2.534"]}}, "gaps_there_on_HSE06's_mesh_eV": {"HSE06": 3.42, "r2SCAN": 3.02}, "run_times": ["r²SCAN relaxation of the crystal, in VASP (2 atoms): 101 s on 16 vCPUs (AMD EPYC).", "r²SCAN relaxations along the path, in VASP (2 atoms): 566 s on 16 vCPUs (Intel Xeon).", "HSE06 single point at the peak, in VASP (2 atoms): 108 s on 32 vCPUs (AMD EPYC).", "r²SCAN single point at the peak, in VASP (2 atoms): 11 s on 16 vCPUs (AMD EPYC).", "r²SCAN phonons and stiffness of the unstrained crystal, in VASP (32 atoms): 824 s on 32 vCPUs (Intel Xeon).", "r²SCAN phonons and stiffness of the strained crystal, in VASP (32 atoms): 1,085 s on 32 vCPUs (AMD EPYC).", "PBEsol relaxation of the crystal, in VASP (2 atoms): 18 s on 16 vCPUs (Intel Xeon).", "PBEsol relaxations along the path, in VASP (2 atoms): 186 s on 16 vCPUs (AMD EPYC).", "RPBE relaxation of the crystal, in VASP (2 atoms): 14 s on 16 vCPUs (AMD EPYC).", "RPBE relaxations along the path, in VASP (2 atoms): 217 s on 16 vCPUs (AMD EPYC)."]}